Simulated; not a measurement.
{"reaction": "Si(CH3)3(N(CH3)2) + Si(OCH3)(OSiH3)3 → Si(CH3)3(OCH3) + Si(OSiH3)3(N(CH3)2)", "site": "Si(OCH3)(OSiH3)3 stands for a methoxy group. The surface is silica.", "what": "Exchange. It breaks Si–N and Si–O, and makes Si–O and Si–N.", "about": "In area-selective deposition, unwanted growth often starts at a few sites or flaws of the surface that should stay bare. This is one first reaction at such a site, of a precursor, a fragment of one, an inhibitor, a co-reactant or a by-product. The second reactant is a small molecule that stands for one site of a surface, and its other groups only cap the bonds that would go on into the solid. It's free in the gas, so it lacks the solid's stiffness, crowding and neighbouring sites, and a cap that bends round and binds can set a value or a trend. Each molecule is taken as a monomer, though some dimerise, as many of Al's do. The entropies and rates are those of two free molecules, so they don't give a chance of sticking to a surface. The reaction was listed by rule, so the same pair may react faster in another way, and its molecules may never have been made. A complex may be held by a cap, and needn't be the lowest. Formulas show which atoms were joined at the start, and no multiple bonds.", "method": {"program": "PySCF 2.15.1, in Gaussian basis sets with density fitting. Elements beyond Kr have scalar-relativistic core potentials, and lighter ones no relativity.", "search": "The learned potential OrbMol-v2 searched each molecule's shapes, conformers and spins. It sought the path from random guesses with the bonds half made, and by drawing the free molecules together, and followed each saddle down on both sides. Isomers of one complex are taken to interconvert freely.", "structures": "The lowest few forms of each molecule and the lowest path's saddles were relaxed in ωB97X-D3(BJ), in def2-TZVP with def2-SVP on C and H. So were that path's intermediates, and the reactants' complex and the deepest one where the potential binds them by over 34 kJ/mol, in one whole spin. That functional also gave the harmonic vibrations (by finite differences), the dipoles, the Mayer bond orders and the Hirshfeld charges, whose free atoms are spherical, spin-restricted Hartree–Fock ones.", "energies": "Single points on those structures in def2-TZVPD, with no counterpoise correction. ωB97M-V is the main method, and each molecule has the spin that is lowest in it. Open shells are unrestricted, and so is a singlet saddle, pair's complex or molecule with a partly filled d shell, where ωB97X-D3(BJ) finds that lower. Those states were tested for stability only in that functional, from which the others start. The d⁰ molecules of Cr, Ru and Os were tested too, unless a doubt says otherwise, but are taken as open shells only where all four functionals prefer that by 8 kJ/mol or more, since exact exchange favours it. Other singlet molecules are restricted and untested. r²SCAN has no exact exchange, and usually puts barriers too low. Spin–orbit coupling is left out, but for the levels of free O, OH and halogen atoms, which are from separate first-order PBE0 runs in our DFT code.", "thermal_terms": "Ideal gases at 1 bar, of rigid rotors with unscaled harmonic vibrations, each in one conformer. The entropy of modes under about 100 cm⁻¹ is damped by Grimme's formula. All the methods share these terms.", "rates": "Transition-state theory from the free reactants over each saddle, with Eckart's tunnelling. That is in series with their meeting, as hard spheres 5 Å across, and with the products' parting, by detailed balance with such a meeting (or for a single product, with its falling apart at kT/h). They're forward rates, in the limit of high pressure, with any complex in a steady state. An error of 10 kJ/mol changes one eightfold at 300 °C. The shared entropies' error can be tenfold too, and isn't in the spread."}, "known_errors": ["Against measurements on small molecules, ωB97M-V missed three of our five marks. Its reaction enthalpies are off by 7 kJ/mol on average (8%) in 27 cases with no transition metal, which passed, and by 20 (24%) in 14 with one, which missed. Its 16 rates of abstraction are off threefold on average, which passed. Its 12 other rates are off twentyfold, and their changes between like cases by 106%, which missed. The worst are its only two of transition metals: Ti(NMe2)4 with NH3 is ten million times too slow, for no known reason, and Fe(CO)4 with H2, which changes spin, 20,000 times too fast. Its 20 activation energies are off by 7 kJ/mol (42%), which missed. In that order CCSD(T), which lacks that Ti case, is off by 6%, 16%, elevenfold, eightfold and 21%. Four more cases have no calculated rate. Nearly all the rates are of silanes and germanes, and none is of Mo, W, Ru, Rh or Ir, nor of an exchange between centres, a silylation, an addition to an oxo or a transfer of O.", "In 47 random cases with a rate, most of them small, a separate search from other random starts gave one over ten times higher in 1 (2%), by 300,000 times, and over ten times lower in 2.", "DFT refines only the potential's lowest saddle for a stage, unless that fails. ", "No site's model was checked against a measurement on a surface. So a small difference between two sites may be chance."], "molecules": {"Si(CH3)3(N(CH3)2)": {"spin": "singlet", "reacting_bonds": ["Si–N 1.74 Å, order 1.07"], "charges_e": ["Si +0.41"], "dipole_D": 0.31, "symmetry_number": 1}, "Si(OCH3)(OSiH3)3": {"spin": "singlet", "reacting_bonds": ["Si–O 1.62 Å, order 1.24"], "charges_e": ["Si +0.60"], "dipole_D": 1.13, "symmetry_number": 1}, "Si(CH3)3(OCH3)": {"spin": "singlet", "reacting_bonds": ["Si–O 1.66 Å, order 1.12"], "charges_e": ["Si +0.43"], "dipole_D": 1.14, "symmetry_number": 1}, "Si(OSiH3)3(N(CH3)2)": {"spin": "singlet", "reacting_bonds": ["Si–N 1.69 Å, order 1.21"], "charges_e": ["Si +0.57"], "dipole_D": 1.27, "symmetry_number": 1}}, "reaction_enthalpy_at_298_K_kJ_mol": {"ωB97M-V": -6.1, "PW6B95-D3(BJ)": -7.1, "PBE0-D3(BJ)": -6.7, "r²SCAN-D4": -5.9, "range": "1.2 kJ/mol, of values near zero", "signs": "agree"}, "of_which_zero_point_kJ_mol": 0.3, "reaction_entropy_at_298_K_J_mol_K": -5.7, "ωB97M-V_reaction_free_energy_at_1_bar_kJ_mol": {"100 °C": -4.2, "200 °C": -4.0, "300 °C": -3.9, "400 °C": -3.8}, "paths": [{"whole_spin": "singlet", "tries": 224, "path": "The lowest found. A lower one may exist.", "stages": [{"saddle_between": "the reactants' complex and the products' complex, by descents on the potential, whose saddle is like this one", "imaginary_mode_cm-1": "62i", "enthalpy_over_the_free_reactants_at_298_K_kJ_mol": {"ωB97M-V": 55.4, "PW6B95-D3(BJ)": 52.8, "PBE0-D3(BJ)": 62.2, "r²SCAN-D4": 64.1, "range": "11.3 kJ/mol, 19% of their mean size", "signs": "agree"}, "of_which_zero_point_kJ_mol": 17.4, "entropy_at_298_K_J_mol_K": -290.5, "parting": ["Si–N 2.04 Å, order 0.61", "Si–O 1.85 Å, order 0.69"], "forming": ["Si–O 1.88 Å, order 0.61", "Si–N 1.83 Å, order 0.81"], "charge_on_the_first_reactants_atoms_e": 0.16, "structure_Å": "C 0.00 0.00 0.00; H -0.51 0.63 0.74; H 0.00 0.52 -0.97; H -0.54 -0.95 -0.12; N 1.39 -0.26 0.43; C 1.40 -1.23 1.55; H 0.72 -0.90 2.34; H 1.07 -2.22 1.19; H 2.41 -1.31 1.96; Si 2.42 1.43 0.93; C 1.37 1.63 2.52; H 1.83 1.12 3.38; H 0.32 1.31 2.47; H 1.38 2.70 2.75; C 3.99 2.18 1.73; H 4.56 1.41 2.29; H 3.70 2.95 2.46; H 4.68 2.65 1.02; C 1.77 2.64 -0.34; H 2.09 2.38 -1.36; H 0.67 2.71 -0.33; H 2.16 3.64 -0.11; C 4.76 0.71 -0.71; H 5.02 -0.02 -1.49; H 5.56 0.73 0.05; H 4.66 1.70 -1.17; O 3.53 0.32 -0.11; Si 2.43 -0.93 -0.92; O 3.55 -2.11 -0.62; Si 4.84 -2.50 0.31; H 4.87 -1.69 1.55; H 4.74 -3.94 0.67; H 6.10 -2.28 -0.45; O 1.24 -2.02 -1.46; Si 1.34 -3.64 -1.67; H 1.54 -4.34 -0.37; H 2.44 -4.03 -2.60; H 0.05 -4.09 -2.25; O 2.52 -0.07 -2.33; Si 1.68 -0.36 -3.72; H 2.17 0.64 -4.71; H 0.22 -0.14 -3.52; H 1.92 -1.72 -4.26"}], "lowest_complexes_found": [{"what": "the products' complex", "enthalpy_over_the_free_reactants_at_298_K_kJ_mol": {"ωB97M-V": -36.0, "PW6B95-D3(BJ)": -38.5, "PBE0-D3(BJ)": -33.5, "r²SCAN-D4": -31.4, "range": "7.1 kJ/mol, 20% of their mean size", "signs": "agree"}, "entropy_at_298_K_J_mol_K": -212.1, "parting": ["Si–N 4.22 Å, order 0.00", "Si–O 3.43 Å, order 0.00"], "forming": ["Si–O 1.66 Å, order 1.04", "Si–N 1.70 Å, order 1.18"], "charge_on_the_first_reactants_atoms_e": 0.12}]}], "rates": {"°C": [100, 200, 300, 400], "log10_rate_constant_cm3_per_molecule_and_s": {"ωB97M-V": [-29.1, -27.1, -25.7, -24.7], "PW6B95-D3(BJ)": [-28.8, -26.8, -25.5, -24.5], "PBE0-D3(BJ)": [-30.1, -27.9, -26.3, -25.2], "r²SCAN-D4": [-30.4, -28.1, -26.5, -25.4], "range": [1.6, 1.3, 1.0, 0.9]}, "ωB97M-V_log10_chance_per_collision": [-19.6, -17.6, -16.2, -15.2], "ωB97M-V_limited_at_300_°C_by": "a saddle", "ωB97M-V_tunnelling_factor_at_the_highest_saddle": [1.0, 1.0, 1.0, 1.0]}, "doubts": ["Some of these results are doubtful; see the notes after them."], "notes_on_the_results": {"doubts": ["On the potential the singlet saddle's descent towards the reactants stops in a strained form, about 39 kJ/mol over them. The way between the two wasn't sought, so the barrier may be higher."]}, "run_times": ["search over shapes, conformers and spins, with the learned potential OrbMol-v2, 3 runs (18 to 22 atoms): 51 to 102 s each on 4 vCPUs (AMD EPYC).", "ωB97X-D3(BJ) relaxations and vibrations, and single points in four functionals, in PySCF, 2 runs (18 to 22 atoms): 464 to 660 s each on 8 vCPUs (AMD EPYC).", "ωB97X-D3(BJ) relaxations and vibrations, and single points in four functionals, in PySCF, 2 runs (21 to 25 atoms): 1,387 to 3,563 s each on 16 vCPUs (AMD EPYC).", "search over shapes, conformers and spins, with the learned potential OrbMol-v2 (25 atoms): 79 s on 16 vCPUs (Intel Xeon).", "search for a reaction's path, with the learned potential OrbMol-v2 (43 atoms): 4,048 s on 16 vCPUs (AMD EPYC).", "ωB97X-D3(BJ) saddle search and vibrations, and single points in four functionals, in PySCF (43 atoms): 9,741 s on 32 vCPUs (AMD EPYC).", "ωB97X-D3(BJ) relaxation of a complex, its vibrations, and single points in four functionals, in PySCF (43 atoms): 13,070 s on 32 vCPUs (Intel Xeon).", "search for a reaction's path, with the learned potential OrbMol-v2 (43 atoms): 2,322 s on 32 vCPUs (AMD EPYC)."]}